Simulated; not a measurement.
{"material": "P6₃/mmc Zr(0001) on Pnma CaSc₂O₄(100)", "family": "metals on semiconductors and insulators", "design": {"substrate": "CaSc2O4", "film": "Zr", "fit": 1}, "method": "One abrupt interface between two stoichiometric slabs in vacuum, at 0 K, with the film strained to the substrate. Indices are on the axes of each space group's standard setting. Each crystal was relaxed beforehand in r²SCAN+rVV10 in VASP. The learned potential PET-MAD ranked its faces and endings, and with D3 chose the arrangement, and but for magnetic metals and some other magnets set the film's thinning and inner displacements and each slab's far face, which DFT holds as they are. r²SCAN+rVV10 in our DFT code (PAW, 480 eV, dipole correction) relaxed up to 6 Å on each side of the interface, and the same atoms of each slab alone, for up to three pairs of endings. The values are those of the pair with the highest work of separation less the cost of its two cuts, which is the potential's less what the bare slabs gain in DFT. Band edges are those of the unstrained bulk crystals in HSE06, plus any spin–orbit shift from r²SCAN in VASP, lined up by the atoms' potentials in each slab's middle, and followed to the interface along any field there.", "check_against_measurements": {"summary": "The barriers were compared with published measurements on 249 pairs, whatever face was measured and with a pair's two barriers related by its measured gap, and were 0.45 eV off for electrons and 0.53 for holes (root mean square), with the largest misses on wide gaps. Their differences between two substrates under one metal beat predicting none, though for electrons only narrowly without the gaps of over 5 eV, but those between two metals on one substrate didn't: they were 0.44 eV off against 0.38, though 70% of those measured at 0.2 eV or more had the right sign. The works were compared with those of 62 pairs, mostly from liquid drops on ceramics or glass and then raised by 28% (the median by which the solid metals' calculated surface energies exceed their liquids' measured surface tensions), and were 0.76 J/m² too high on average, most of all on nitrides, SiC and diamond, and their differences were worse than predicting none (1.04 against 0.54 J/m²). The dipole is unchecked. Where two metals' barriers were calculated to differ by 0.65 eV or more, the measured difference was typically a third of that, so a ranking of metals is the calculation's, and may not hold in real contacts. The 25 electron barriers that were calculated at 0.6 eV or less, with 1.5 eV or more for holes, were 0.5 eV too low on average. About a fifth of the library was added after this comparison: most of its magnets, ordered alloys and semimetals, every crystal of over 24 atoms, and those with Pr, Nd or a noble gas. Eleven electron barriers with those metals, seven of them Cr's, were then 0.77 eV off, or 0.43 without Cr on BN, which was 2.2 eV too low. Three more were stopped unfinished.", "properties": {"electron barrier": {"bar": "missed, with an error in a change of substrate of 0.63 eV, against a bar of 0.40 and 1.31 for predicting no change", "least_change_taken_as_resolved": "0.65 eV"}, "hole barrier": {"bar": "missed, with an error in a change of substrate of 0.80 eV, against a bar of 0.40 and 1.71 for predicting no change", "least_change_taken_as_resolved": "0.8 eV"}}, "failed": {"a barrier's change between two metals on one substrate": "an error of 0.44 eV, against a bar of 0.40 and 0.38 for predicting no change", "work of separation": "an error in a change of 1.04 J/m², against a bar of 0.45 and 0.54 for predicting no change"}}, "known_limit": "Against measurements of liquid metals on crystals with a gap, this method's works of separation did worse than predicting no change. They are those of ideal, clean faces, and can be many times the measured ones, above all on diamond, SiC and nitrides.", "warnings": ["Only those faces of CaSc₂O₄ that have small cells were tried, so it may have one of lower energy.", "Nothing tests how far the two crystals would react in time, or whether this interface could be grown. Other faces, endings or oxygen contents can give very different values."], "caution": "Some of these results are doubtful; see the notes after them.", "substrate": {"formula": "CaSc2O4", "space_group": "Pnma", "lattice_lengths_A": [9.422, 3.139, 11.103], "face": "(100)", "cells_in_the_ending": 1, "outer_planes_before_relaxing": "Ca, O at 0.3 Å, O at 1.1 Å, Sc₂O at 1.6 Å (the cut goes through a plane of Ca₂, and leaves it partly filled, with Ca)", "on_the_relaxed_bare_face": "each element's outermost atom lies at a depth of 0.0 Å for Ca, 0.1 Å for O and 1.3 Å for Sc", "hse06_gap_eV": 5.2, "r2scan_rvv10_gap_without_spin_orbit_coupling_eV": 3.99, "spin_orbit_coupling_included": false, "bare_ionisation_energy_eV": 5.53, "bare_electron_affinity_eV": 0.33}, "film": {"formula": "Zr", "space_group": "P6_3/mmc", "lattice_lengths_A": [3.236, 3.236, 5.14], "face": "(0001)", "cells_in_the_ending": 1, "outer_planes_before_relaxing": "Zr, Zr at 2.6 Å", "note": "The lattice lengths are the unstrained crystal's, and the bare levels the strained film's.", "bare_work_function_eV": 4.42}, "fit": "4 cells of Zr(0001) on 1 of CaSc₂O₄(100), with [11-20] along [010], in 34.9 Å² and 76 atoms; the film is strained by −1.0% and −3.0% in the plane and +1.3% along its normal", "values": {"electron_barrier_eV": 1.29, "hole_barrier_eV": 3.91, "work_of_separation_J_per_m2": 1.64, "shortest_distance_across_A": 2.06, "interface_dipole_eV": 2.8}, "standard_errors": {}, "definitions": {"electron_barrier_eV": "The substrate's conduction edge less the Fermi level.", "hole_barrier_eV": "The Fermi level less the substrate's valence edge.", "work_of_separation_J_per_m2": "The energy to part the interface into two relaxed slabs, with the film still strained.", "shortest_distance_across_A": "The shortest distance between an atom of the substrate and one of the film.", "interface_dipole_eV": "How far joining raises the film's levels against the substrate's, from where a common vacuum level puts them."}, "search": ["the learned potential PET-MAD, with D3's dispersion, relaxed 32 placings, and has a work of separation of 1.80 J/m² for this one", "CaSc₂O₄ ends, before relaxing and in one cell of its face, in Ca, O at 0.3 Å, O at 1.1 Å, Sc₂O at 1.6 Å (the cut goes through a plane of Ca₂, and leaves it partly filled, with Ca)", "Zr ends, before relaxing and in one cell of its face, in Zr, Zr at 2.6 Å"], "other_endings": [], "bonding": "shortest distance across 2.06 Å (Zr–O, the film's atom first); contacts within 1.17 times their covalent radii and 0.7 Å of both atoms' shortest: Zr–O 5.7 per nm² at 2.06–2.16 Å, Zr–Ca 2.9 per nm² at 2.88 Å, Zr–Sc 5.7 per nm² at 3.54 Å", "structure": {"cell_A": [[3.139, 0.0, 0.0], [0.0, 11.103, 0.0], [0.0, 0.0, 44.8]], "symbols": "Ca O O Sc O Sc O O Sc Sc O O O Ca Ca O O Sc O Sc O O Sc Sc O O O Ca Ca O O Sc O Sc O O Sc Sc O O O Ca Ca O O O Sc Sc O O Sc Sc O O O Ca Zr Zr Zr Zr Zr Zr Zr Zr Zr Zr Zr Zr Zr Zr Zr Zr Zr Zr Zr Zr", "substrate_atoms": 56, "positions_from_the_learned_potential_A": [[2.36, 9.28, 7.2], [0.79, 7.64, 7.33], [0.79, 10.88, 7.9], [2.35, 1.17, 8.6], [2.36, 4.76, 8.5], [2.35, 6.74, 8.49], [0.78, 2.29, 9.07], [2.36, 8.76, 9.46], [0.79, 4.31, 9.7], [0.79, 9.88, 10.05], [0.79, 6.43, 9.95], [2.36, 0.26, 10.37], [2.35, 3.62, 11.17], [0.78, 1.82, 11.54], [2.36, 7.18, 11.58], [0.78, 9.2, 11.96], [0.78, 5.81, 12.74], [2.35, 4.36, 13.15], [2.35, 0.84, 13.15], [2.35, 9.86, 13.24], [0.78, 3.15, 13.71], [2.35, 7.95, 14.1], [0.78, 1.25, 14.58], [0.78, 6.74, 14.66], [0.78, 10.26, 14.66], [2.35, 5.29, 15.08], [2.35, 1.92, 15.87], [0.78, 3.85, 16.21], [2.35, 9.4, 16.32], [0.78, 7.47, 16.66], [0.78, 10.84, 17.45], [2.35, 1.19, 17.87], [2.35, 4.71, 17.87], [2.35, 6.8, 17.95], [0.78, 2.4, 18.42], [2.35, 8.7, 18.82], [0.78, 4.31, 19.29], [0.78, 9.91, 19.37], [0.78, 6.4, 19.37], [2.35, 0.26, 19.79], [2.35, 3.58, 20.57], [0.78, 1.63, 20.92], [2.35, 7.25, 20.95], [0.79, 9.26, 21.41], [0.79, 5.72, 22.1], [2.36, 0.75, 22.66], [2.36, 4.33, 22.45], [2.36, 9.78, 22.74], [0.79, 3.12, 23.07], [2.36, 7.82, 23.22], [0.79, 1.14, 24.04], [0.79, 6.81, 23.94], [0.79, 10.1, 24.26], [2.36, 5.43, 24.57], [2.36, 2.02, 25.18], [0.79, 3.86, 25.27], [0.77, 4.0, 37.6], [2.35, 4.97, 35.15], [0.79, 4.01, 32.52], [2.37, 5.26, 30.18], [0.8, 4.14, 28.12], [2.34, 6.77, 37.6], [0.79, 7.75, 35.15], [2.36, 6.78, 32.52], [0.8, 7.88, 29.42], [2.36, 6.55, 26.83], [0.77, 9.55, 37.6], [2.35, 10.52, 35.15], [0.79, 9.56, 32.52], [2.36, 10.51, 29.67], [0.79, 9.58, 26.33], [2.34, 1.22, 37.6], [0.79, 2.19, 35.15], [2.36, 1.23, 32.52], [0.79, 2.11, 30.02], [2.37, 1.3, 27.13]], "relaxed_positions_A": [[2.36, 9.28, 7.2], [0.79, 7.64, 7.33], [0.79, 10.88, 7.9], [2.35, 1.17, 8.6], [2.36, 4.76, 8.5], [2.35, 6.74, 8.49], [0.78, 2.29, 9.07], [2.36, 8.76, 9.46], [0.79, 4.31, 9.7], [0.79, 9.88, 10.05], [0.79, 6.43, 9.95], [2.36, 0.26, 10.37], [2.35, 3.62, 11.17], [0.78, 1.82, 11.54], [2.36, 7.18, 11.58], [0.78, 9.2, 11.96], [0.78, 5.81, 12.74], [2.35, 4.36, 13.15], [2.35, 0.84, 13.15], [2.35, 9.86, 13.24], [0.78, 3.15, 13.71], [2.35, 7.95, 14.1], [0.78, 1.25, 14.58], [0.78, 6.74, 14.66], [0.78, 10.26, 14.66], [2.35, 5.29, 15.08], [2.35, 1.92, 15.87], [0.78, 3.85, 16.21], [2.35, 9.4, 16.32], [0.78, 7.47, 16.66], [0.78, 10.84, 17.45], [2.35, 1.19, 17.87], [2.35, 4.71, 17.87], [2.35, 6.8, 17.95], [0.78, 2.4, 18.42], [2.35, 8.7, 18.82], [0.78, 4.31, 19.29], [0.78, 9.91, 19.37], [0.78, 6.4, 19.37], [2.35, 0.26, 19.79], [2.35, 3.6, 20.54], [0.78, 1.64, 20.94], [2.35, 7.27, 20.98], [0.79, 9.26, 21.41], [0.78, 5.75, 22.08], [2.36, 0.74, 22.64], [2.35, 4.34, 22.46], [2.36, 9.76, 22.79], [0.78, 3.11, 23.04], [2.35, 7.81, 23.27], [0.79, 1.15, 24.01], [0.78, 6.77, 23.98], [0.79, 10.14, 24.28], [2.35, 5.33, 24.43], [2.36, 2.01, 25.18], [0.78, 3.87, 25.27], [0.76, 3.99, 37.68], [2.35, 4.97, 35.23], [0.79, 4.0, 32.6], [2.36, 5.26, 30.2], [0.79, 4.13, 28.13], [2.33, 6.77, 37.68], [0.78, 7.74, 35.23], [2.35, 6.78, 32.6], [0.79, 7.92, 29.67], [2.36, 6.72, 27.15], [0.76, 9.55, 37.68], [2.35, 10.52, 35.23], [0.79, 9.56, 32.6], [2.35, 10.49, 29.61], [0.79, 9.67, 26.39], [2.33, 1.22, 37.68], [0.78, 2.19, 35.23], [2.35, 1.23, 32.6], [0.78, 2.09, 30.04], [2.36, 1.25, 27.1]], "largest_force_eV_per_A": 0.072}, "notes_on_the_results": {"warnings": ["CaSc₂O₄'s bare levels, and so the dipole, are those of its partly filled plane, and may be far from a real surface's. So may the line-up, where the crystals hardly bond.", "In the joined cell, through much of the slab of Zr, some distances between neighbours have changed by about 0.3 Å beyond any strain, so it may no longer have the structure that is named."]}, "run_times": ["structure search with the learned potential PET-MAD and D3 (76 atoms): 145 s on 16 vCPUs (AMD EPYC).", "r²SCAN+rVV10 potentials and edges of a bulk crystal in our DFT code (28 atoms): 17 s on 16 vCPUs (Intel Xeon).", "HSE06 band edges of a bulk crystal in our DFT code (28 atoms): 17 s on 60 vCPUs (AMD EPYC).", "r²SCAN+rVV10 relaxation of a slab in our DFT code, 3 runs (20 to 76 atoms): 45 to 303 s each on 16 vCPUs (AMD EPYC, Intel Xeon).", "r²SCAN+rVV10 single point of a slab in our DFT code, 3 runs (20 to 76 atoms): 69 to 197 s each on 16 vCPUs (Intel Xeon)."]}